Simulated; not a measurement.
{"step": "cyclo[CH2CH2CH2CH2CHCH]* → cyclo[CH2CH2CH2CHCHCH]* + H*", "face": "Ru(10-11)", "method": "r²SCAN+rVV10 single points in two plane-wave PAW programs, our DFT code and VASP 6.6.1 (at 600 eV, mostly on its GW or hard potentials, with real-space projectors and from a rough start in RPBE), on a saddle and the minima on its two sides, as rev-vdW-DF2 made them from a learned potential's path. They share the slab of 56 atoms, the k-mesh and the smearing. Both values are without spin, so that they can be compared. rev-vdW-DF2 found no moment at the saddle, though r²SCAN may have a lower, magnetic state. The minima needn't be the lowest states of the reactants and products, and a star marks what is adsorbed. This tests the programs, and says nothing of the functional's own error.", "bonded": {"before": "C to 1 Ru (×3); H to 1 Ru", "top": "C to 1 Ru (×3); H to 1 Ru", "after": "C to 2 Ru; H to 1 Ru; C to 1 Ru (×2); H to 2 Ru"}, "top_above_the_minimum_before_it_eV": {"our DFT code": 0.042, "VASP": 0.041, "difference": "0.001 eV, of values near zero"}, "top_above_the_minimum_after_it_eV": {"our DFT code": 0.526, "VASP": 0.529, "difference": "0.003 eV, 0.6% of their mean size"}, "run_times": ["r²SCAN+rVV10 single point on a slab in our DFT code, with a search for lower electronic states, 3 runs (72 atoms): 155 to 822 s each on 16 vCPUs (AMD EPYC, Intel Xeon)."]}